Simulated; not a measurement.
{"material": "Fd-3m YRh₂(111) on Fm-3m Mg₂Si(111)", "family": "metals on semiconductors and insulators", "design": {"substrate": "Mg2Si", "film": "YRh2", "fit": 1}, "method": "One abrupt interface between two stoichiometric slabs in vacuum, at 0 K, with the film strained to the substrate. Indices are on the axes of each space group's standard setting. Each crystal was relaxed beforehand in r²SCAN+rVV10 in VASP. The learned potential PET-MAD ranked its faces and endings, and with D3 chose the arrangement, and but for magnetic metals and some other magnets set the film's thinning and inner displacements and each slab's far face, which DFT holds as they are. r²SCAN+rVV10 in our DFT code (PAW, 480 eV, dipole correction) relaxed up to 6 Å on each side of the interface, and the same atoms of each slab alone, for up to three pairs of endings. The values are those of the pair with the highest work of separation less the cost of its two cuts, which is the potential's less what the bare slabs gain in DFT. Band edges are those of the unstrained bulk crystals in HSE06, plus any spin–orbit shift from r²SCAN in VASP, lined up by the atoms' potentials in each slab's middle, and followed to the interface along any field there.", "check_against_measurements": {"summary": "The barriers were compared with published measurements on 249 pairs, whatever face was measured and with a pair's two barriers related by its measured gap, and were 0.45 eV off for electrons and 0.53 for holes (root mean square), with the largest misses on wide gaps. Their differences between two substrates under one metal beat predicting none, though for electrons only narrowly without the gaps of over 5 eV, but those between two metals on one substrate didn't: they were 0.44 eV off against 0.38, though 70% of those measured at 0.2 eV or more had the right sign. The works were compared with those of 62 pairs, mostly from liquid drops on ceramics or glass and then raised by 28% (the median by which the solid metals' calculated surface energies exceed their liquids' measured surface tensions), and were 0.76 J/m² too high on average, most of all on nitrides, SiC and diamond, and their differences were worse than predicting none (1.04 against 0.54 J/m²). The dipole is unchecked. Where two metals' barriers were calculated to differ by 0.65 eV or more, the measured difference was typically a third of that, so a ranking of metals is the calculation's, and may not hold in real contacts. The 25 electron barriers that were calculated at 0.6 eV or less, with 1.5 eV or more for holes, were 0.5 eV too low on average. About a fifth of the library was added after this comparison: most of its magnets, ordered alloys and semimetals, every crystal of over 24 atoms, and those with Pr, Nd or a noble gas. Eleven electron barriers with those metals, seven of them Cr's, were then 0.77 eV off, or 0.43 without Cr on BN, which was 2.2 eV too low. Three more were stopped unfinished.", "properties": {"electron barrier": {"bar": "missed, with an error in a change of substrate of 0.63 eV, against a bar of 0.40 and 1.31 for predicting no change", "least_change_taken_as_resolved": "0.65 eV"}, "hole barrier": {"bar": "missed, with an error in a change of substrate of 0.80 eV, against a bar of 0.40 and 1.71 for predicting no change", "least_change_taken_as_resolved": "0.8 eV"}}, "failed": {"a barrier's change between two metals on one substrate": "an error of 0.44 eV, against a bar of 0.40 and 0.38 for predicting no change", "work of separation": "an error in a change of 1.04 J/m², against a bar of 0.45 and 0.54 for predicting no change"}}, "known_limit": "Against measurements of liquid metals on crystals with a gap, this method's works of separation did worse than predicting no change. They are those of ideal, clean faces, and can be many times the measured ones, above all on diamond, SiC and nitrides. Our DFT code often warns that a k-mesh, which is shifted off Γ, lacks the crystal's symmetry. For 107 bulk crystals with that warning, the HSE06 gaps were within 0.1 eV of VASP's. Its effect on the slabs is untested.", "warnings": ["Nothing tests how far the two crystals would react in time, or whether this interface could be grown. Other faces, endings or oxygen contents can give very different values."], "caution": "Some of these results are doubtful; see the notes after them.", "substrate": {"formula": "Mg2Si", "space_group": "Fm-3m", "lattice_lengths_A": [6.322, 6.322, 6.322], "face": "(111)", "cells_in_the_ending": 1, "outer_planes_before_relaxing": "Mg, Si at 0.9 Å, Mg at 1.8 Å", "on_the_relaxed_bare_face": "each element's outermost atom lies at a depth of 0.0 Å for Mg and 0.7 Å for Si", "hse06_gap_eV": 0.54, "r2scan_rvv10_gap_without_spin_orbit_coupling_eV": 0.4, "spin_orbit_coupling_included": false, "bare_ionisation_energy_eV": 3.44, "bare_electron_affinity_eV": 2.9}, "film": {"formula": "YRh2", "space_group": "Fd-3m", "lattice_lengths_A": [7.482, 7.482, 7.482], "face": "(111)", "cells_in_the_ending": 1, "outer_planes_before_relaxing": "Rh, Y at 0.5 Å, Rh₃ at 2.2 Å", "on_the_relaxed_bare_face": "each element's outermost atom lies at a depth of 0.0 Å for Rh and 0.4 Å for Y", "note": "The lattice lengths are the unstrained crystal's, and the bare levels the strained film's.", "bare_work_function_eV": 3.39}, "fit": "3 cells of YRh₂(111) on 4 of Mg₂Si(111), with [11-2] along [10-1], in 69.2 Å² and 138 atoms; the film is strained by −2.4% and −2.4% in the plane and +2.3% along its normal", "values": {"electron_barrier_eV": 0.08, "hole_barrier_eV": 0.46, "work_of_separation_J_per_m2": 2.69, "shortest_distance_across_A": 2.43, "interface_dipole_eV": 0.41}, "standard_errors": {}, "definitions": {"electron_barrier_eV": "The substrate's conduction edge less the Fermi level.", "hole_barrier_eV": "The Fermi level less the substrate's valence edge.", "work_of_separation_J_per_m2": "The energy to part the interface into two relaxed slabs, with the film still strained.", "shortest_distance_across_A": "The shortest distance between an atom of the substrate and one of the film.", "interface_dipole_eV": "How far joining raises the film's levels against the substrate's, from where a common vacuum level puts them."}, "search": ["the learned potential PET-MAD, with D3's dispersion, relaxed 30 placings of 3 pairs of endings, and has a work of separation of 3.00 J/m² for this one", "Mg₂Si ends, before relaxing and in one cell of its face, in Mg, Si at 0.9 Å, Mg at 1.8 Å", "YRh₂ ends, before relaxing and in one cell of its face, in Rh, Y at 0.5 Å, Rh₃ at 2.2 Å"], "other_endings": ["in the same DFT with YRh₂ ending in Y, Rh₃ at 1.6 Å, which ranks 0.91 J/m² behind: electron barrier 0.06 eV, hole barrier 0.48 eV, dipole −0.56 eV and work of separation 1.78 J/m², with a bare work function of 2.40 eV for YRh₂ and Rh–Mg nearest across (its joined cell's furthest atom, of Mg, moved 3.28 Å; less sure, for a rearranged joined cell)"], "bonding": "shortest distance across 2.43 Å (Rh–Si, the film's atom first); contacts within 1.17 times their covalent radii and 0.7 Å of both atoms' shortest: Rh–Si 13.0 per nm² at 2.43–2.75 Å, Rh–Mg 17.3 per nm² at 2.57–3.07 Å, Y–Si 8.7 per nm² at 2.87–3.11 Å, Y–Mg 8.7 per nm² at 3.14–3.24 Å", "structure": {"cell_A": [[8.94, 0.0, 0.0], [-4.47, 7.743, 0.0], [0.0, 0.0, 50.4]], "symbols": "Mg Si Mg Mg Si Mg Mg Si Mg Mg Si Mg Mg Si Mg Mg Si Mg Mg Si Mg Mg Si Mg Mg Si Mg Mg Si Mg Mg Si Mg Mg Si Mg Mg Si Mg Mg Si Mg Mg Si Mg Mg Si Mg Mg Si Mg Mg Si Mg Mg Si Mg Mg Si Mg Mg Si Mg Mg Si Mg Mg Si Mg Mg Si Mg Mg Si Mg Mg Si Mg Mg Si Mg Mg Si Mg Y Rh Rh Rh Y Rh Y Rh Rh Rh Y Rh Y Rh Rh Rh Y Rh Y Rh Rh Rh Y Rh Y Rh Rh Rh Y Rh Y Rh Rh Rh Y Rh Y Rh Rh Rh Y Rh Y Rh Rh Rh Y Rh Y Rh Rh Rh Y Rh", "substrate_atoms": 84, "positions_from_the_learned_potential_A": [[0.0, 2.58, 6.73], [0.0, 0.0, 7.41], [2.24, 1.29, 8.4], [0.0, 0.0, 10.18], [2.24, 1.29, 11.11], [-0.0, 2.58, 12.01], [2.24, 1.29, 13.83], [0.0, 2.58, 14.75], [0.0, 0.0, 15.66], [0.0, 2.58, 17.48], [0.0, 0.0, 18.4], [2.24, 1.29, 19.31], [0.0, 0.0, 21.13], [2.24, 1.29, 22.05], [0.0, 2.58, 22.96], [2.24, 1.29, 24.78], [-0.0, 2.58, 25.64], [0.04, 0.08, 26.56], [-0.02, 2.58, 28.43], [0.14, 0.14, 29.34], [2.83, 1.0, 29.01], [-2.23, 6.45, 6.73], [-2.23, 3.87, 7.41], [0.0, 5.16, 8.4], [-2.23, 3.87, 10.18], [0.0, 5.16, 11.11], [-2.24, 6.45, 12.01], [-0.0, 5.16, 13.83], [-2.24, 6.45, 14.75], [-2.24, 3.87, 15.66], [-2.24, 6.45, 17.48], [-2.24, 3.87, 18.4], [-0.0, 5.16, 19.31], [-2.24, 3.87, 21.13], [-0.0, 5.16, 22.05], [-2.24, 6.45, 22.96], [-0.0, 5.16, 24.78], [-2.22, 6.43, 25.71], [6.74, 3.79, 26.56], [-2.84, 6.05, 28.39], [6.75, 3.69, 29.34], [-0.07, 5.9, 29.08], [4.47, 2.58, 6.73], [4.47, 0.0, 7.41], [6.71, 1.29, 8.4], [4.47, 0.0, 10.18], [6.71, 1.29, 11.11], [4.47, 2.58, 12.01], [6.71, 1.29, 13.83], [4.47, 2.58, 14.75], [4.47, -0.0, 15.66], [4.47, 2.58, 17.48], [4.47, -0.0, 18.4], [6.71, 1.29, 19.31], [4.47, -0.0, 21.13], [6.71, 1.29, 22.05], [4.47, 2.58, 22.96], [6.71, 1.29, 24.78], [4.44, 2.58, 25.72], [0.01, 7.74, 26.6], [4.41, 3.31, 28.42], [0.01, 7.74, 31.45], [6.08, 0.9, 29.07], [2.24, 6.45, 6.73], [2.24, 3.87, 7.41], [4.47, 5.16, 8.4], [2.24, 3.87, 10.18], [4.47, 5.16, 11.11], [2.24, 6.45, 12.01], [4.47, 5.16, 13.83], [2.24, 6.45, 14.75], [2.24, 3.87, 15.66], [2.24, 6.45, 17.48], [2.24, 3.87, 18.4], [4.47, 5.16, 19.31], [2.24, 3.87, 21.13], [4.47, 5.16, 22.05], [2.24, 6.45, 22.96], [4.47, 5.16, 24.78], [2.25, 6.47, 25.71], [2.14, 3.88, 26.57], [2.87, 6.15, 28.41], [2.03, 3.93, 29.34], [4.49, 5.17, 31.0], [4.5, 0.01, 43.67], [2.25, 3.9, 42.23], [4.51, 2.59, 42.23], [2.25, 1.28, 42.24], [4.49, 0.01, 40.5], [2.99, 2.59, 40.11], [5.98, 2.59, 39.46], [3.74, 1.3, 37.84], [5.98, 0.01, 37.83], [3.74, 3.88, 37.84], [5.98, 2.6, 36.2], [4.48, 0.01, 35.63], [3.0, 2.59, 35.06], [0.8, 6.47, 33.44], [-1.48, 7.7, 33.43], [5.2, 1.32, 33.43], [2.74, 2.55, 31.79], [1.56, 5.59, 31.02], [0.03, 2.59, 43.67], [-2.22, 6.48, 42.23], [0.04, 5.17, 42.23], [-2.22, 3.86, 42.24], [0.02, 2.59, 40.5], [-1.48, 5.17, 40.11], [1.51, 5.17, 39.46], [-0.73, 3.88, 37.84], [1.51, 2.59, 37.83], [-0.73, 6.46, 37.84], [1.52, 5.16, 36.2], [0.02, 2.59, 35.61], [-1.48, 5.18, 35.07], [0.77, 1.27, 33.47], [7.44, 2.59, 33.48], [0.78, 3.89, 33.47], [-1.32, 4.95, 31.8], [-2.62, 7.48, 31.01], [4.5, 5.17, 43.67], [6.72, 1.32, 42.23], [0.04, 0.01, 42.23], [2.25, 6.44, 42.24], [4.49, 5.17, 40.5], [7.46, 0.01, 40.11], [1.51, 0.01, 39.46], [3.74, 6.46, 37.84], [-2.96, 5.17, 37.83], [-0.73, 1.3, 37.84], [1.49, 0.01, 36.2], [4.48, 5.17, 35.59], [7.46, 0.0, 35.07], [5.2, 3.86, 33.38], [3.0, 5.2, 33.36], [-3.68, 6.44, 33.38], [7.57, 0.24, 31.8], [5.59, 2.45, 31.04]], "relaxed_positions_A": [[0.0, 2.58, 6.73], [0.0, 0.0, 7.41], [2.24, 1.29, 8.4], [0.0, 0.0, 10.18], [2.24, 1.29, 11.11], [0.0, 2.58, 12.01], [2.24, 1.29, 13.83], [0.0, 2.58, 14.75], [0.0, 0.0, 15.66], [0.0, 2.58, 17.48], [0.0, 0.0, 18.4], [2.24, 1.29, 19.31], [0.0, 0.0, 21.13], [2.24, 1.29, 22.05], [0.0, 2.58, 22.96], [2.24, 1.29, 24.78], [-0.0, 2.58, 25.65], [0.05, 0.07, 26.6], [-0.0, 2.58, 28.43], [0.12, 0.15, 29.39], [2.83, 0.97, 29.13], [-2.23, 6.45, 6.73], [-2.23, 3.87, 7.41], [0.0, 5.16, 8.4], [-2.23, 3.87, 10.18], [0.0, 5.16, 11.11], [-2.24, 6.45, 12.01], [0.0, 5.16, 13.83], [-2.24, 6.45, 14.75], [-2.24, 3.87, 15.66], [-2.24, 6.45, 17.48], [-2.24, 3.87, 18.4], [0.0, 5.16, 19.31], [-2.24, 3.87, 21.13], [0.0, 5.16, 22.05], [-2.24, 6.45, 22.96], [0.0, 5.16, 24.78], [-2.23, 6.42, 25.73], [6.74, 3.8, 26.59], [-2.8, 6.07, 28.45], [6.76, 3.68, 29.4], [-0.01, 5.87, 29.13], [4.47, 2.58, 6.73], [4.47, 0.0, 7.41], [6.71, 1.29, 8.4], [4.47, 0.0, 10.18], [6.71, 1.29, 11.11], [4.47, 2.58, 12.01], [6.71, 1.29, 13.83], [4.47, 2.58, 14.75], [4.47, 0.0, 15.66], [4.47, 2.58, 17.48], [4.47, 0.0, 18.4], [6.71, 1.29, 19.31], [4.47, 0.0, 21.13], [6.71, 1.29, 22.05], [4.47, 2.58, 22.96], [6.71, 1.29, 24.78], [4.44, 2.59, 25.72], [-0.0, 7.75, 26.63], [4.41, 3.26, 28.45], [0.02, 7.76, 31.53], [6.11, 0.9, 29.14], [2.24, 6.45, 6.73], [2.24, 3.87, 7.41], [4.47, 5.16, 8.4], [2.24, 3.87, 10.18], [4.47, 5.16, 11.11], [2.24, 6.45, 12.01], [4.47, 5.16, 13.83], [2.24, 6.45, 14.75], [2.24, 3.87, 15.66], [2.24, 6.45, 17.48], [2.24, 3.87, 18.4], [4.47, 5.16, 19.31], [2.24, 3.87, 21.13], [4.47, 5.16, 22.05], [2.24, 6.45, 22.96], [4.47, 5.16, 24.78], [2.26, 6.47, 25.73], [2.15, 3.88, 26.6], [2.86, 6.15, 28.46], [2.04, 3.91, 29.39], [4.48, 5.18, 31.06], [4.49, 0.0, 43.72], [2.24, 3.89, 42.28], [4.5, 2.58, 42.27], [2.24, 1.28, 42.28], [4.48, 0.01, 40.55], [2.99, 2.59, 40.15], [5.97, 2.59, 39.51], [3.74, 1.29, 37.89], [5.97, 0.0, 37.88], [3.74, 3.87, 37.88], [5.98, 2.6, 36.26], [4.47, -0.01, 35.73], [3.0, 2.58, 35.09], [0.8, 6.49, 33.51], [-1.47, 7.73, 33.5], [5.2, 1.33, 33.54], [2.76, 2.56, 31.83], [1.56, 5.55, 31.14], [0.02, 2.58, 43.72], [-2.23, 6.47, 42.28], [0.03, 5.16, 42.27], [-2.23, 3.86, 42.28], [0.01, 2.59, 40.55], [-1.48, 5.17, 40.15], [1.5, 5.17, 39.51], [-0.73, 3.87, 37.89], [1.5, 2.58, 37.88], [-0.73, 6.45, 37.88], [1.51, 5.16, 36.25], [0.01, 2.59, 35.69], [-1.48, 5.18, 35.09], [0.75, 1.28, 33.53], [7.45, 2.62, 33.54], [0.79, 3.9, 33.53], [-1.32, 4.97, 31.84], [-2.69, 7.51, 31.14], [4.49, 5.16, 43.72], [6.71, 1.31, 42.28], [0.03, 0.0, 42.27], [2.24, 6.44, 42.28], [4.48, 5.17, 40.55], [7.46, 0.0, 40.15], [1.5, 0.0, 39.51], [3.74, 6.45, 37.89], [-2.97, 5.16, 37.88], [-0.73, 1.29, 37.88], [1.49, 0.01, 36.25], [4.48, 5.17, 35.66], [7.44, 0.01, 35.09], [5.23, 3.9, 33.45], [3.01, 5.18, 33.45], [-3.71, 6.46, 33.48], [7.56, 0.25, 31.84], [5.62, 2.43, 31.15]], "largest_force_eV_per_A": 0.056}, "notes_on_the_results": {"warnings": ["The joined cell has rearranged, moving an atom of Si in Mg₂Si by 2.2 Å, and another search could end elsewhere.", "The crystals have begun to react or mix, and the values include that. These atoms have lost at least half of their shortest bonds to their own crystal, and are bonded to the other: 1 Si of Mg₂Si (from Mg to Rh)."]}, "run_times": ["structure search with the learned potential PET-MAD and D3 (138 atoms): 222 s on 16 vCPUs (AMD EPYC).", "r²SCAN+rVV10 potentials and edges of a bulk crystal in our DFT code (3 atoms): 5 s on 16 vCPUs (AMD EPYC).", "HSE06 band edges of a bulk crystal in our DFT code (3 atoms): 7 s on 16 vCPUs (AMD EPYC).", "r²SCAN+rVV10 relaxation of a slab in our DFT code, 3 runs (54 to 138 atoms): 158 to 1,123 s each on 16 vCPUs (Intel Xeon).", "r²SCAN+rVV10 single point of a slab in our DFT code, 3 runs (54 to 138 atoms): 125 to 3,489 s each on 16 vCPUs (AMD EPYC, Intel Xeon).", "r²SCAN+rVV10 relaxation of a slab in our DFT code, 2 runs (84 to 138 atoms): 62 to 318 s each on 16 vCPUs (Intel Xeon).", "r²SCAN+rVV10 single point of a slab in our DFT code, 2 runs (84 to 138 atoms): 67 to 949 s each on 16 vCPUs (AMD EPYC, Intel Xeon)."]}